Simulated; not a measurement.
{"formula": "Ca3PN", "space_group": "Pnma", "property": "band gap", "method": {"name": "HSE06, without phonons or spin–orbit coupling, but for the values that name the coupling", "program": "dft", "known_error": "In our tests on 150 semiconductors to which it gave 1 to 4 eV, HSE06 missed the measured gap by 0.3 eV on average, and was up to about 1 eV too narrow in ionic ones."}, "values": {"band_gap_eV": 2.1, "gap_type": "direct", "valence_top_at": "Γ", "conduction_bottom_at": "Γ", "least_direct_gap_eV": 2.1, "band_gap_with_spin_orbit_eV": 2.1}, "structure": {"cell": {"a": 6.701, "b": 9.403, "c": 6.616}, "sites": [["Ca", "4c", 0.0183, 0.25, 0.0653], ["Ca", "8d", 0.2089, 0.0345, 0.7087], ["P", "4c", 0.4628, 0.25, 0.9929], ["N", "4a", 0, 0, 0]], "relaxed_in": "r²SCAN", "starting_structure": "a guess, made by putting other elements into another crystal's structure, and relaxing or resizing it with learned potentials"}, "ground_state": {"method": "r²SCAN", "program": "dft", "energy_above_hull_meV_per_atom": 0, "band_gap_eV": 1.56, "magnetic_order": "none"}, "notes_on_the_results": {"notes": ["Spin–orbit coupling doesn't change the gap in r²SCAN on this structure, and so is taken not to change HSE06's."]}, "run_times": {"this_property": ["HSE06 single point (20 atoms, 24 k-points): 18 s on 16 vCPUs (AMD EPYC).", "r²SCAN+SOC single point with band energies (20 atoms, 24 k-points, with a search for the band edges over many further k-points): 24 s on 16 vCPUs (AMD EPYC).", "Together these used 11 vCPU-minutes.", "Of these, the runs added for a study of the band edges with spin–orbit coupling (methods run: r²SCAN+SOC) used 6.4 vCPU-minutes.", "A calculation may also rest on runs that weren't added for it."]}}